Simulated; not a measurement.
{"formula": "Mg6PdO8", "space_group": "Fm-3m", "property": "phonon spectrum", "method": {"name": "harmonic phonons by finite displacements in r²SCAN", "program": "The DFT code for the forces and phonopy 4.13 for the interpolation, with our own scripts for the force constants and sums", "known_error": "In our tests of r²SCAN on insulators without moments, the highest optical frequency at Γ, without any longitudinal shift, was typically 1.3% from the measured one (91 crystals) and the entropy at 298 K 1.2% (62), with nine in ten within about 6 and 4%, but one soft polar mode was 30% too low."}, "notes": ["The force constants are from frozen waves at 3 distinct wavevectors, on a superlattice that is at least 11 Å across.", "The LO–TO splitting is from Born charges and ε∞ found by perturbation theory with r²SCAN.", "The optical frequencies at Γ are without the shift of the longitudinal modes.", "The sums over the modes are given whether or not the crystal survives to each temperature, and leave out anharmonicity and thermal expansion.", "An instability between the calculated wavevectors could be missed, as could a weak one to a uniform strain.", "The Debye temperature is that of a Debye spectrum with the same mean frequency, and can lie far from the usual one, which rests on the sound waves.", "The dispersion's lines are in the reciprocal axes of the conventional cell, and run from Γ up to the wave that doubles the primitive cell. A point with * is interpolated, which is least sure for the lowest branches, and can make a real mode imaginary. At ζ = 0 the longitudinal modes have their shift for that direction.", "The remaining notes are on the crystal's structure and ground state.", "In our tests on compounds of Rh, Ir, Pd, Pt or Au with oxygen or a halogen, the gap in r²SCAN was typically 30 to 50% narrower than HSE06's, which may itself be too wide."], "values": {"has_imaginary_modes": false, "highest_frequency_cm-1": 690, "optical_frequencies_at_gamma_cm-1": [217, 217, 217, 230, 230, 230, 277, 277, 294, 294, 294, 347, 347, 347, 358, 358, 358, 376, 376, 376, 408, 408, 408, 426, 426, 426, 469, 469, 469, 529, 529, 529, 543, 543, 552, 555, 555, 555, 594, 598, 598, 598], "highest_longitudinal_frequency_at_gamma_cm-1": 690, "frequencies_at_zone_boundary_cm-1": {"L": [128, 128, 200, 200, 204, 208, 227, 227, 292, 302, 302, 302, 333, 333, 344, 350, 350, 378, 378, 385, 385, 387, 402, 402, 416, 416, 429, 438, 453, 453, 465, 465, 472, 521, 521, 528, 528, 541, 562, 562, 572, 572, 577, 637, 678], "X": [166, 166, 176, 176, 208, 232, 268, 273, 273, 292, 292, 326, 330, 337, 346, 346, 350, 366, 372, 372, 390, 390, 402, 402, 409, 440, 449, 449, 456, 460, 478, 478, 496, 496, 502, 510, 510, 519, 544, 567, 596, 606, 606, 617, 618]}, "dispersion_cm-1": {"(ζ, 0, 0)": {"ζ = 0": [0, 0, 0, 217, 217, 217, 230, 230, 240, 277, 277, 294, 294, 294, 347, 347, 347, 358, 358, 358, 376, 376, 377, 408, 408, 410, 426, 426, 469, 469, 469, 527, 529, 529, 543, 543, 547, 552, 555, 555, 555, 594, 598, 598, 690], "ζ = 1/2*": [99, 99, 145, 210, 210, 226, 241, 241, 266, 273, 291, 300, 300, 313, 351, 351, 363, 369, 369, 388, 388, 390, 392, 398, 398, 421, 428, 428, 466, 469, 469, 481, 512, 517, 517, 525, 535, 535, 543, 564, 580, 605, 605, 605, 667], "ζ = 1": [166, 166, 176, 176, 208, 232, 268, 273, 273, 292, 292, 326, 330, 337, 346, 346, 350, 366, 372, 372, 390, 390, 402, 402, 409, 440, 449, 449, 456, 460, 478, 478, 496, 496, 502, 510, 510, 519, 544, 567, 596, 606, 606, 617, 618]}, "(ζ, ζ, 0)": {"ζ = 0": [0, 0, 0, 217, 217, 217, 230, 230, 240, 277, 277, 294, 294, 294, 347, 347, 347, 358, 358, 358, 376, 376, 377, 408, 408, 410, 426, 426, 469, 469, 469, 527, 529, 529, 543, 543, 547, 552, 555, 555, 555, 594, 598, 598, 690], "ζ = 1/2*": [123, 143, 180, 203, 213, 226, 233, 246, 271, 278, 283, 298, 329, 334, 352, 353, 374, 380, 381, 383, 384, 391, 393, 400, 419, 423, 424, 436, 451, 453, 458, 465, 506, 509, 513, 522, 534, 548, 550, 558, 567, 574, 614, 617, 668], "ζ = 1": [166, 166, 176, 176, 208, 232, 268, 273, 273, 292, 292, 326, 330, 337, 346, 346, 350, 366, 372, 372, 390, 390, 402, 402, 409, 440, 449, 449, 456, 460, 478, 478, 496, 496, 502, 510, 510, 519, 544, 567, 596, 606, 606, 617, 618]}, "(ζ, ζ, ζ)": {"ζ = 0": [0, 0, 0, 217, 217, 217, 230, 230, 240, 277, 277, 294, 294, 294, 347, 347, 347, 358, 358, 358, 376, 376, 377, 408, 408, 410, 426, 426, 469, 469, 469, 527, 529, 529, 543, 543, 547, 552, 555, 555, 555, 594, 598, 598, 690], "ζ = 1/4*": [81, 81, 136, 212, 221, 221, 227, 227, 262, 281, 281, 293, 308, 308, 360, 360, 367, 367, 372, 375, 381, 381, 383, 398, 398, 419, 423, 423, 462, 469, 469, 485, 511, 520, 520, 539, 543, 543, 552, 552, 585, 588, 588, 615, 685], "ζ = 1/2": [128, 128, 200, 200, 204, 208, 227, 227, 292, 302, 302, 302, 333, 333, 344, 350, 350, 378, 378, 385, 385, 387, 402, 402, 416, 416, 429, 438, 453, 453, 465, 465, 472, 521, 521, 528, 528, 541, 562, 562, 572, 572, 577, 637, 678]}}, "density_of_states": {"bin_width_cm-1": 40, "percent_of_modes": [0, 0, 1, 3, 3, 9, 4, 7, 9, 14, 11, 9, 8, 10, 5, 5, 2, 0]}, "mean_frequency_cm-1": 399, "mean_frequency_by_element_cm-1": {"Mg": 335, "Pd": 286, "O": 461}, "debye_temperature_of_the_mean_frequency_K": 765, "widest_gap_cm-1": 0, "zero_point_energy_meV_per_atom": 74.2, "vibrational_free_energy_meV_per_atom": {"50 K": 74, "100 K": 74, "200 K": 69, "298 K": 58, "600 K": -11, "1000 K": -158}, "vibrational_entropy_J_per_K_mol_atoms": {"50 K": 0.2, "100 K": 1.8, "200 K": 7.8, "298 K": 14.1, "600 K": 28.8, "1000 K": 40.9}, "isochoric_heat_capacity_J_per_K_mol_atoms": {"50 K": 0.8, "100 K": 4.5, "200 K": 13.4, "298 K": 18.3, "600 K": 23.0, "1000 K": 24.2}, "isochoric_specific_heat_at_298_K_J_per_g_K": 0.721, "mean_on_site_force_constant_N_per_m": {"Mg": 176, "Pd": 711, "O": 212}, "rms_displacement_along_one_axis_at_298_K_Å": {"Mg": 0.067, "Pd": 0.048, "O": 0.065}, "rms_displacement_along_one_axis_at_0_K_Å": {"Mg": 0.048, "Pd": 0.028, "O": 0.051}}, "structure": {"cell": {"a": 8.429}, "sites": [["Mg", "24d", 0, 0.25, 0.25], ["Pd", "4a", 0, 0, 0], ["O", "8c", 0.25, 0.25, 0.25], ["O", "24e", 0.2377, 0, 0]], "relaxed_in": "r²SCAN", "starting_structure": "a guess, made by putting other elements into another crystal's structure, and relaxing or resizing it with learned potentials"}, "ground_state": {"method": "r²SCAN", "program": "dft", "energy_above_hull_meV_per_atom": 0, "magnetic_order": "none"}, "notes_on_the_results": {"notes": ["The zone's boundary is listed only where a wave doubles the cell. The softest mode there has 44% of its kinetic energy on Pd, 29% on O and 27% on Mg, and moves the atoms mostly across the wavevector.", "The spectrum has no gap wider than 6 cm⁻¹."]}, "run_times": {"this_property": ["r²SCAN single point, 7 runs (15 atoms, 128 k-points): 8 to 31 s each on 4 vCPUs (AMD EPYC), summing to 3.1 min.", "r²SCAN single point, 11 runs (30 atoms, 64 k-points): 15 to 25 s each on 16 vCPUs (AMD EPYC), summing to 3.5 min.", "r²SCAN DFPT permittivity and Born charges with their ground state (15 atoms, 5×5×5 k-mesh, further k-points of its own for the field's response): 12 s on 16 vCPUs (AMD EPYC).", "phonopy, phonon spectrum and thermal properties from given force constants (15 atoms): 10 s on 4 vCPUs (Intel Xeon).", "phonopy, phonon density of states from given force constants (15 atoms): 5 s on 4 vCPUs (Intel Xeon).", "phonopy, phonon dispersion from given force constants (15 atoms): 2 s on 4 vCPUs (Intel Xeon).", "Together these used 73 vCPU-minutes."]}}